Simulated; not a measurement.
{"formula": "RaPdF4", "space_group": "Cmc2_1", "property": "magnetic ground state among collinear orders", "method": {"name": "r²SCAN", "program": "dft", "known_error": "On insulators without a U in our tests, it told rightly whether a magnet has a net moment or is an antiferromagnet in 124 of 135, missed measured ordered moments by 0.4 μB on average, and gave an order to 9 of 22 that really have none."}, "notes": ["The moments are spins alone, and a site's is that within a sphere whose radius is about 0.4 of its atom's shortest bond.", "A label such as F2 counts that element's sites, in the structure's order.", "The values with spin–orbit coupling rest on a further run, with no atom moved and the spins started along c. All the others leave it out.", "Nearly all the compounds of Ra from which the hull is built are copies of like elements' compounds, so a missing competing phase is likelier than usual.", "With spin–orbit coupling a gap in r²SCAN is usually too narrow, so it needn't be nearer the real one than the gap without."], "caution": "Some of these results are doubtful; see the notes after them.", "structure": {"cell": {"a": 4.396, "b": 15.137, "c": 6.11}, "sites": [["Ra", "4a", 0, 0.1488, 0], ["Pd", "4a", 0, 0.4088, 0.0435], ["F", "4a", 0, 0.0862, 0.5461], ["F", "4a", 0, 0.2953, 0.2546], ["F", "4a", 0, 0.3282, 0.7562], ["F", "4a", 0, 0.4705, 0.3626]], "relaxed_in": "r²SCAN", "starting_structure": "a guess, made by putting other elements into another crystal's structure, with its cell estimated from like compounds, by learned potentials and a fit to DFT's volumes"}, "values": {"magnetic_order": "antiferromagnetic", "kind_of_order_is_decided_in_this_method": true, "net_moment_μB_per_formula_unit": 0.0, "site_moments_μB": {"Pd": [1.3, -1.3], "F2": [0.07, -0.07], "F3": [0.08, -0.08]}, "with_spin_orbit": {"sizes_of_spin_moments_μB": {"Pd": 1.29}}, "without_it_on_the_same_k_points": {"sizes_of_spin_moments_μB": {"Pd": 1.3}}, "list_of_orders": [{"order": "the ground state's order (spins opposed in all of the Pd–Pd pairs at 4.09 Å, all at 4.42 Å, none at 6.12 Å and half at 6.14 Å)", "energy_meV_per_magnetic_atom": -135}, {"order": "spins opposed in half of the Pd–Pd pairs at 4.09 Å, all at 4.42 Å, all at 6.12 Å and half at 6.14 Å", "energy_meV_per_magnetic_atom": -120}, {"order": "spins opposed in none of the Pd–Pd pairs at 4.09 Å, all at 4.42 Å, none at 6.12 Å and half at 6.14 Å", "energy_meV_per_magnetic_atom": -103}, {"order": "spins opposed in all of the Pd–Pd pairs at 4.09 Å, none at 4.42 Å, none at 6.12 Å and none at 6.14 Å", "energy_meV_per_magnetic_atom": -36}, {"order": "parallel spins", "energy_meV_per_magnetic_atom": 0}]}, "ground_state": {"method": "r²SCAN", "program": "dft", "energy_above_hull_meV_per_atom": 0}, "notes_on_the_results": {"notes": ["By their coarse meshes of k-points, the list's energies can be several meV off.", "The crystal's relaxation moved far from the starting structure.", "Spins are opposed in all of the Pd–Pd pairs at 4.12 Å and in all at 4.40 Å. The spins form alternating (112) layers, 2.5 Å apart. The pairs that F bridges at over 140° are Pd–F–Pd at 4.12 Å (147°) and 4.40 Å (176°), all opposed.", "This is the lowest state found from 14 collinear starts. The list's distances and energies, per Pd, are from rougher runs with fewer k-points, on the structure relaxed from parallel spins. With the two compared states relaxed and with the full k-points, this state lies 160 meV per Pd below parallel spins. The list leaves out further states, from −36 up.", "The ground state's band edges weren't searched for again with spin–orbit coupling, so its gap with that may be too wide.", "Without a U, the gap in r²SCAN of a compound with moments on an open d shell can be several times too narrow."]}}